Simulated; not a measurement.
{"material": "Im-3m W(110) on I-42d CuInSe₂(101)", "family": "metals on semiconductors and insulators", "design": {"substrate": "CuInSe2", "film": "W", "fit": 1}, "method": "One abrupt interface between two stoichiometric slabs in vacuum, at 0 K, with the film strained to the substrate. Indices are on the axes of each space group's standard setting. Each crystal was relaxed beforehand in r²SCAN+rVV10 in VASP. The learned potential PET-MAD ranked its faces and endings, and with D3 chose the arrangement, and but for magnetic metals and some other magnets set the film's thinning and inner displacements and each slab's far face, which DFT holds as they are. r²SCAN+rVV10 in our DFT code (PAW, 480 eV, dipole correction) relaxed up to 6 Å on each side of the interface, and the same atoms of each slab alone, for up to three pairs of endings. The values are those of the pair with the highest work of separation less the cost of its two cuts, which is the potential's less what the bare slabs gain in DFT. Band edges are those of the unstrained bulk crystals in HSE06, plus any spin–orbit shift from r²SCAN in VASP, lined up by the atoms' potentials in each slab's middle, and followed to the interface along any field there.", "check_against_measurements": {"summary": "The barriers were compared with published measurements on 249 pairs, whatever face was measured and with a pair's two barriers related by its measured gap, and were 0.45 eV off for electrons and 0.53 for holes (root mean square), with the largest misses on wide gaps. Their differences between two substrates under one metal beat predicting none, though for electrons only narrowly without the gaps of over 5 eV, but those between two metals on one substrate didn't: they were 0.44 eV off against 0.38, though 70% of those measured at 0.2 eV or more had the right sign. The works were compared with those of 62 pairs, mostly from liquid drops on ceramics or glass and then raised by 28% (the median by which the solid metals' calculated surface energies exceed their liquids' measured surface tensions), and were 0.76 J/m² too high on average, most of all on nitrides, SiC and diamond, and their differences were worse than predicting none (1.04 against 0.54 J/m²). The dipole is unchecked. Where two metals' barriers were calculated to differ by 0.65 eV or more, the measured difference was typically a third of that, so a ranking of metals is the calculation's, and may not hold in real contacts. The 25 electron barriers that were calculated at 0.6 eV or less, with 1.5 eV or more for holes, were 0.5 eV too low on average. About a fifth of the library was added after this comparison: most of its magnets, ordered alloys and semimetals, every crystal of over 24 atoms, and those with Pr, Nd or a noble gas. Eleven electron barriers with those metals, seven of them Cr's, were then 0.77 eV off, or 0.43 without Cr on BN, which was 2.2 eV too low. Three more were stopped unfinished.", "properties": {"electron barrier": {"bar": "missed, with an error in a change of substrate of 0.63 eV, against a bar of 0.40 and 1.31 for predicting no change", "least_change_taken_as_resolved": "0.65 eV"}, "hole barrier": {"bar": "missed, with an error in a change of substrate of 0.80 eV, against a bar of 0.40 and 1.71 for predicting no change", "least_change_taken_as_resolved": "0.8 eV"}}, "failed": {"a barrier's change between two metals on one substrate": "an error of 0.44 eV, against a bar of 0.40 and 0.38 for predicting no change", "work of separation": "an error in a change of 1.04 J/m², against a bar of 0.45 and 0.54 for predicting no change"}}, "warnings": ["Nothing tests whether the two crystals would react, or whether this interface could be grown. Other faces, endings or oxygen contents can give very different values."], "caution": "Some of these results are doubtful; see the notes after them.", "substrate": {"formula": "CuInSe2", "space_group": "I-42d", "lattice_lengths_A": [5.786, 5.786, 11.613], "face": "(101)", "cells_in_the_ending": 1, "outer_planes_before_relaxing": "Cu, Se at 0.6 Å, Cu at 1.3 Å, Se at 1.8 Å", "hse06_gap_eV": 0.74, "r2scan_rvv10_gap_without_spin_orbit_coupling_eV": 0.03, "spin_orbit_coupling_included": true, "bare_ionisation_energy_eV": 5.58, "bare_electron_affinity_eV": 4.84}, "film": {"formula": "W", "space_group": "Im-3m", "lattice_lengths_A": [3.159, 3.159, 3.159], "face": "(110)", "cells_in_the_ending": 1, "outer_planes_before_relaxing": "W, W at 2.2 Å", "note": "The lattice lengths are the unstrained crystal's, and the bare levels the strained film's.", "bare_work_function_eV": 4.87}, "fit": "10 cells of W(110) on 2 of CuInSe₂(101), with [3-31] along [11-1], in 75.1 Å² and 140 atoms; the film is strained by +3.9% and +2.4% in the plane and −2.2% along its normal", "values": {"electron_barrier_eV": 0.0, "hole_barrier_eV": 0.74, "work_of_separation_J_per_m2": 2.5, "shortest_distance_across_A": 2.48, "interface_dipole_eV": 0.02}, "standard_errors": {"work_of_separation_J_per_m2": 0.01, "electron_barrier_eV": 0.21, "hole_barrier_eV": 0.21, "interface_dipole_eV": 0.22, "shortest_distance_across_A": 0.01}, "definitions": {"electron_barrier_eV": "The substrate's conduction edge less the Fermi level.", "hole_barrier_eV": "The Fermi level less the substrate's valence edge.", "work_of_separation_J_per_m2": "The energy to part the interface into two relaxed slabs, with the film still strained.", "shortest_distance_across_A": "The shortest distance between an atom of the substrate and one of the film.", "interface_dipole_eV": "How far joining raises the film's levels against the substrate's, from where a common vacuum level puts them.", "standard_errors": "Rough allowances for tied endings, a field in a slab, charge in r²SCAN's bands or a semimetal's gap on the k-mesh. They aren't statistical, and leave out the method's own error."}, "search": ["the learned potential PET-MAD, with D3's dispersion, relaxed 32 placings of 2 pairs of endings, and has a work of separation of 2.47 J/m² for this one", "CuInSe₂ ends, before relaxing and in one cell of its face, in Cu, Se at 0.6 Å, Cu at 1.3 Å, Se at 1.8 Å"], "other_endings": ["in the same DFT with CuInSe₂ ending in Se, In at 0.8 Å, Se at 1.5 Å, In at 2.1 Å, which ranks 0.02 J/m² behind: electron barrier 0.12 eV, hole barrier 0.62 eV, dipole −0.16 eV and work of separation 2.47 J/m² (its joined cell's furthest atom, of Se, moved 1.82 Å; less sure, for charge in r²SCAN's own bands and a rearranged joined cell)", "another pair of endings ties with the first, in this ranking or in the potential's alone, so its values could have come first"], "bonding": "shortest distance across 2.48 Å (W–Se, the film's atom first); contacts within 1.17 times their covalent radii and 0.7 Å of both atoms' shortest: W–Se 14.7 per nm² at 2.48–3.00 Å, W–Cu 20.0 per nm² at 2.54–3.11 Å, W–In 1.3 per nm² at 3.39 Å", "structure": {"cell_A": [[-2.893, 6.487, 0.0], [-8.679, -6.487, 0.0], [0.0, 0.0, 50.4]], "symbols": "Se In Se In Se Cu Se Cu Se In Se In Se Cu Se Cu Se In Se In Se Cu Se Cu Se In Se In Se Cu Se Cu Se In Se In Se Cu Se Cu Se In Se In Se Cu Se Cu Se In Se In Se Cu Se Cu Se In Se In Se Cu Se Cu Se In Se In Se Cu Se Cu Se In Se In Se Cu Se Cu W W W W W W W W W W W W W W W W W W W W W W W W W W W W W W W W W W W W W W W W W W W W W W W W W W W W W W W W W W W W", "substrate_atoms": 80, "positions_from_the_learned_potential_A": [[-7.29, -0.69, 6.65], [-2.46, 1.17, 8.02], [-9.86, -3.13, 7.82], [-2.87, 5.16, 8.59], [-4.47, 0.78, 9.55], [-8.82, -3.77, 9.87], [-7.39, -1.92, 10.58], [-2.88, 0.03, 11.21], [-1.46, 1.92, 11.74], [-2.89, 3.94, 12.54], [-9.95, -0.6, 13.18], [-8.68, -5.14, 13.83], [-7.23, -3.12, 14.63], [-8.68, -1.25, 15.13], [-1.62, 0.69, 15.77], [-2.89, 2.64, 16.42], [-10.13, -1.99, 16.91], [-8.68, -6.45, 17.71], [-4.16, 1.98, 18.36], [-8.68, -2.56, 19.01], [-7.23, -0.54, 19.81], [-2.89, 1.33, 20.3], [-1.62, 3.27, 20.95], [-2.89, 5.22, 21.6], [-4.34, 0.59, 22.09], [-8.68, -3.87, 22.89], [-7.06, -1.93, 23.54], [-2.89, 0.02, 24.19], [-1.45, 2.04, 24.99], [-2.89, 3.91, 25.48], [-10.3, -0.64, 26.13], [-8.64, -5.21, 26.71], [-4.3, 3.21, 27.36], [-8.99, -1.43, 28.31], [-1.35, 0.78, 28.61], [-2.51, 3.16, 29.33], [-11.31, -0.58, 31.12], [-7.93, -0.02, 30.93], [-4.68, 1.22, 31.04], [-9.31, -2.18, 30.79], [-1.51, -0.69, 6.65], [-8.24, 1.17, 8.02], [-6.97, 3.36, 7.82], [-5.76, -1.33, 8.59], [-10.25, 0.78, 9.55], [-5.93, 2.71, 9.87], [-4.49, 4.57, 10.58], [-8.66, 0.03, 11.21], [-7.24, 1.92, 11.74], [-5.79, -2.54, 12.54], [-4.16, -0.6, 13.18], [-5.79, 1.35, 13.83], [-4.34, 3.37, 14.63], [-2.89, -1.25, 15.13], [-7.41, 0.69, 15.77], [-5.79, -3.85, 16.42], [-4.34, -1.99, 16.91], [-5.79, 0.04, 17.71], [-7.06, -4.51, 18.36], [-5.79, 3.93, 19.01], [-1.45, -0.54, 19.81], [-8.68, 1.33, 20.3], [-4.51, -3.22, 20.95], [-5.79, -1.27, 21.6], [-10.13, 0.59, 22.09], [-5.79, 2.62, 22.89], [-4.16, 4.56, 23.54], [-8.68, 0.02, 24.19], [-7.23, 2.04, 24.99], [-5.79, -2.58, 25.48], [-4.51, -0.64, 26.13], [-5.72, 1.35, 26.78], [-7.44, -3.19, 27.02], [-2.84, -1.22, 28.06], [-7.21, 0.59, 28.65], [-5.77, -3.79, 28.78], [-4.38, -1.97, 30.05], [-1.75, 1.26, 30.97], [-7.32, -3.89, 31.03], [-6.81, 2.38, 31.04], [-2.79, -1.38, 43.75], [-4.1, 5.43, 41.66], [-2.8, -1.38, 39.48], [-4.1, 5.43, 37.3], [-2.84, -1.38, 35.14], [-4.17, 5.41, 33.01], [-4.82, 0.57, 43.75], [-3.23, 0.89, 41.66], [-4.82, 0.57, 39.48], [-3.23, 0.9, 37.3], [-4.83, 0.56, 35.12], [-3.21, 0.88, 33.04], [-6.84, 2.51, 43.75], [-5.25, 2.84, 41.66], [-6.85, 2.52, 39.48], [-5.26, 2.84, 37.3], [-6.85, 2.51, 35.11], [-5.2, 2.9, 33.03], [-5.97, -2.03, 43.75], [-4.39, -1.7, 41.66], [-5.98, -2.02, 39.48], [-4.4, -1.7, 37.29], [-5.96, -2.03, 35.08], [-4.36, -1.78, 32.92], [-8.0, -0.08, 43.75], [-6.41, 0.24, 41.66], [-8.01, -0.08, 39.48], [-6.42, 0.24, 37.29], [-7.99, -0.07, 35.13], [-6.36, 0.27, 32.94], [-7.13, -4.62, 43.75], [-8.44, 2.19, 41.66], [-7.14, -4.62, 39.48], [-8.45, 2.2, 37.29], [-7.14, -4.62, 35.08], [-8.51, 2.12, 32.96], [-9.16, -2.68, 43.75], [-7.57, -2.35, 41.66], [-9.16, -2.67, 39.48], [-7.57, -2.35, 37.28], [-9.16, -2.68, 35.06], [-7.54, -2.22, 32.92], [-11.18, -0.73, 43.75], [-9.59, -0.4, 41.66], [-11.19, -0.73, 39.48], [-9.59, -0.4, 37.29], [-11.2, -0.73, 35.12], [-9.56, -0.46, 32.97], [-1.63, 1.22, 43.75], [-8.73, -4.95, 41.66], [-1.64, 1.22, 39.48], [-8.73, -4.94, 37.29], [-1.62, 1.21, 35.14], [-8.71, -4.98, 32.92], [-3.66, 3.16, 43.75], [-2.07, 3.49, 41.66], [-3.67, 3.17, 39.48], [-2.07, 3.5, 37.29], [-3.64, 3.17, 35.12], [-2.07, 3.45, 32.94]], "relaxed_positions_A": [[-7.29, -0.69, 6.65], [-2.46, 1.17, 8.02], [-9.86, -3.13, 7.82], [-2.87, 5.16, 8.59], [-4.47, 0.78, 9.55], [-8.82, -3.77, 9.87], [-7.39, -1.92, 10.58], [-2.88, 0.03, 11.21], [-1.46, 1.92, 11.74], [-2.89, 3.94, 12.54], [-9.95, -0.6, 13.18], [-8.68, -5.14, 13.83], [-7.23, -3.12, 14.63], [-8.68, -1.25, 15.13], [-1.62, 0.69, 15.77], [-2.89, 2.64, 16.42], [-10.13, -1.99, 16.91], [-8.68, -6.45, 17.71], [-4.16, 1.98, 18.36], [-8.68, -2.56, 19.01], [-7.23, -0.54, 19.81], [-2.89, 1.33, 20.3], [-1.62, 3.27, 20.95], [-2.89, 5.22, 21.6], [-4.34, 0.59, 22.09], [-8.68, -3.87, 22.89], [-7.06, -1.93, 23.54], [-2.89, 0.02, 24.19], [-1.45, 2.04, 24.99], [-2.89, 3.91, 25.48], [-10.3, -0.64, 26.13], [-8.64, -5.2, 26.72], [-4.24, 3.2, 27.4], [-9.03, -1.45, 28.34], [-1.41, 0.84, 28.59], [-2.63, 3.11, 29.58], [-11.32, -0.69, 31.1], [-7.93, -0.03, 30.89], [-4.77, 1.09, 31.03], [-9.25, -2.23, 30.82], [-1.51, -0.69, 6.65], [-8.24, 1.17, 8.02], [-6.97, 3.36, 7.82], [-5.76, -1.33, 8.59], [-10.25, 0.78, 9.55], [-5.93, 2.71, 9.87], [-4.49, 4.57, 10.58], [-8.66, 0.03, 11.21], [-7.24, 1.92, 11.74], [-5.79, -2.54, 12.54], [-4.16, -0.6, 13.18], [-5.79, 1.35, 13.83], [-4.34, 3.37, 14.63], [-2.89, -1.25, 15.13], [-7.41, 0.69, 15.77], [-5.79, -3.85, 16.42], [-4.34, -1.99, 16.91], [-5.79, 0.04, 17.71], [-7.06, -4.51, 18.36], [-5.79, 3.93, 19.01], [-1.45, -0.54, 19.81], [-8.68, 1.33, 20.3], [-4.51, -3.22, 20.95], [-5.79, -1.27, 21.6], [-10.13, 0.59, 22.09], [-5.79, 2.62, 22.89], [-4.16, 4.56, 23.54], [-8.68, 0.02, 24.19], [-7.23, 2.04, 24.99], [-5.79, -2.58, 25.48], [-4.51, -0.64, 26.13], [-5.69, 1.38, 26.78], [-7.45, -3.18, 27.01], [-2.8, -1.23, 28.02], [-7.23, 0.59, 28.58], [-5.76, -3.77, 28.76], [-4.31, -2.0, 30.06], [-1.67, 1.05, 31.01], [-7.32, -3.9, 30.99], [-6.82, 2.38, 31.06], [-2.8, -1.36, 43.76], [-4.11, 5.46, 41.67], [-2.81, -1.35, 39.48], [-4.11, 5.46, 37.31], [-2.85, -1.36, 35.13], [-4.17, 5.44, 33.02], [-4.83, 0.59, 43.76], [-3.24, 0.92, 41.67], [-4.84, 0.59, 39.48], [-3.25, 0.92, 37.31], [-4.84, 0.58, 35.12], [-3.24, 0.91, 33.03], [-6.85, 2.53, 43.76], [-5.27, 2.86, 41.67], [-6.86, 2.54, 39.48], [-5.27, 2.86, 37.3], [-6.85, 2.54, 35.09], [-5.22, 2.92, 33.0], [-5.99, -2.01, 43.76], [-4.4, -1.68, 41.67], [-5.99, -2.0, 39.48], [-4.41, -1.68, 37.3], [-5.97, -2.01, 35.08], [-4.37, -1.72, 32.91], [-8.01, -0.06, 43.76], [-6.43, 0.27, 41.67], [-8.02, -0.06, 39.48], [-6.43, 0.27, 37.3], [-8.01, -0.06, 35.12], [-6.42, 0.28, 32.94], [-7.14, -4.6, 43.76], [-8.45, 2.21, 41.67], [-7.15, -4.6, 39.48], [-8.46, 2.22, 37.3], [-7.15, -4.6, 35.1], [-8.51, 2.14, 32.95], [-9.17, -2.66, 43.76], [-7.58, -2.33, 41.67], [-9.18, -2.65, 39.48], [-7.58, -2.34, 37.29], [-9.18, -2.66, 35.06], [-7.56, -2.24, 32.92], [-11.19, -0.71, 43.76], [-9.61, -0.38, 41.67], [-11.2, -0.7, 39.48], [-9.6, -0.38, 37.29], [-11.22, -0.71, 35.11], [-9.55, -0.44, 32.94], [-1.65, 1.24, 43.76], [-8.74, -4.92, 41.67], [-1.66, 1.24, 39.48], [-8.74, -4.92, 37.3], [-1.64, 1.24, 35.14], [-8.71, -4.94, 32.94], [-3.67, 3.18, 43.76], [-2.09, 3.51, 41.67], [-3.68, 3.19, 39.48], [-2.08, 3.52, 37.3], [-3.67, 3.19, 35.12], [-2.11, 3.47, 32.91]], "largest_force_eV_per_A": 0.075}, "notes_on_the_results": {"known_limit": "The crystals have begun to react or mix, which the values include, where atoms have lost at least half of their shortest bonds to their own crystal and are bonded to the other: 1 Cu of CuInSe₂ (from Se to W). Against measurements of liquid metals on crystals with a gap, this method's works of separation did worse than predicting no change. They are those of ideal, clean faces, and can be many times the measured ones, above all on diamond, SiC and nitrides. Our DFT code often warns that a k-mesh, which is shifted off Γ, lacks the crystal's symmetry. For 107 bulk crystals with that warning, the HSE06 gaps were within 0.1 eV of VASP's. Its effect on the slabs is untested. ", "warnings": ["r²SCAN all but closes CuInSe₂'s gap, so its edges are less sure.", "The Fermi level has reached r²SCAN's own conduction band, whose carriers hold it back, so the barriers are less sure. The edges are read just behind the relaxed atoms.", "The joined cell has rearranged, moving an atom of Cu in CuInSe₂ by 2.2 Å, and another search could end elsewhere.", "Alone, the slab of CuInSe₂ has rearranged, moving an atom of Cu by 1.2 Å. Its bare levels are that slab's, and the work is measured against it."]}, "run_times": ["structure search with the learned potential PET-MAD and D3 (140 atoms): 305 s on 16 vCPUs (AMD EPYC).", "r²SCAN+rVV10 potentials and edges of a bulk crystal in our DFT code (8 atoms): 10 s on 16 vCPUs (AMD EPYC).", "HSE06 band edges of a bulk crystal in our DFT code (8 atoms): 13 s on 16 vCPUs (AMD EPYC).", "r²SCAN+rVV10 relaxation of a slab in our DFT code, 5 runs (60 to 140 atoms): 31 to 1,262 s each on 16 vCPUs (AMD EPYC, Intel Xeon).", "r²SCAN+rVV10 single point of a slab in our DFT code, 2 runs (140 atoms): 318 to 414 s each on 60 vCPUs (AMD EPYC).", "r²SCAN+rVV10 single point of a slab in our DFT code, 3 runs (60 to 80 atoms): 28 to 259 s each on 16 vCPUs (AMD EPYC)."]}